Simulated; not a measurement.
{"formula": "Pt(IO3)4", "space_group": "P-1", "property": "effective masses", "method": {"name": "r²SCAN+rVV10 without spin–orbit coupling or phonons, as the bare bands' conductivity masses, averaged over each edge's carriers at 300 K", "program": "The DFT code and BoltzTraP2 26.3.1"}, "notes": ["A carrier's mass is the harmonic mean over directions.", "The distance to the next band is the least at one k-point, among the states within 0.1 eV of the edge.", "Spin–orbit coupling on its heavy atoms can change the masses markedly.", "Coordinates of k are in the reciprocal axes of the conventional cell.", "The remaining notes are on the crystal's structure and ground state.", "In our tests on compounds of Rh, Ir, Pd, Pt or Au with oxygen or a halogen, the gap in r²SCAN+rVV10 was typically 30 to 50% narrower than HSE06's, which may itself be too wide."], "caution": "Some of these results are doubtful; see the notes after them.", "structure": {"cell": {"a": 4.718, "b": 6.434, "c": 8.215, "alpha": 86.18, "beta": 87.72, "gamma": 89.06}, "sites": [["Pt", "1a", 0, 0, 0], ["I", "2i", 0.0126, 0.2968, 0.6557], ["I", "2i", 0.4934, 0.2213, 0.2474], ["O", "2i", 0.1797, 0.2322, 0.8576], ["O", "2i", 0.1851, 0.55, 0.6189], ["O", "2i", 0.1773, 0.0502, 0.2102], ["O", "2i", 0.2681, 0.1487, 0.5388], ["O", "2i", 0.318, 0.8026, 0.9541], ["O", "2i", 0.324, 0.4588, 0.1863]], "relaxed_in": "r²SCAN+rVV10", "starting_structure": "a guess, made by putting other elements into another crystal's structure, and relaxing or resizing it with learned potentials"}, "values": {"electron_mass_mₑ": 1.9, "electron_masses_by_direction_mₑ": {"at 12° from [11−1]": 1.4, "at 13° from [011]": 2.0, "at 14° from a": 2.8}, "electron_mass_within_layers_mₑ": 2.1, "electron_density_of_states_mass_mₑ": 2.4, "effective_density_of_conduction_states_at_300_K_per_cm3": 9.2e+19, "conduction_bottom_at": "zone-boundary point k = (0, 0, 0.5)", "distance_to_the_next_conduction_band_eV": 0.51, "hole_mass_mₑ": 6.3, "hole_masses_by_direction_mₑ": {"at 20° from the normal to the bc plane": 3.6, "at 20° from c": 6.7, "at 4° from the normal to the ac plane": 21}, "hole_mass_within_layers_mₑ": 6.5, "hole_density_of_states_mass_mₑ": 9.6, "effective_density_of_valence_states_at_300_K_per_cm3": 7.4e+20, "valence_top_at": "near k = (−0.48, 0.34, 0.11)", "distance_to_the_next_valence_band_eV": 0.03}, "ground_state": {"method": "r²SCAN+rVV10", "program": "dft", "energy_above_hull_meV_per_atom": 13, "magnetic_order": "none"}, "notes_on_the_results": {"notes": ["HSE06 puts the valence top near k = (0.27, 0, 0.16), so the holes' masses may differ from these."], "on_the_method": {"known_error": "We have no test on bands as narrow as its holes', whose masses depend strongly on the functional, and whose real carriers often hop as small polarons."}}, "run_times": {"this_property": ["r²SCAN+rVV10 single point with band energies, 5 runs (17 atoms, 40 k-points): from 14 s (bands at 106 k-points) to 60 s (bands at 320 k-points) on 16 vCPUs (Intel Xeon), summing to 2.4 min.", "r²SCAN+rVV10 single point with band energies (17 atoms, 40 k-points, bands at 1 k-point): 12 s on 4 vCPUs (Intel Xeon).", "BoltzTraP2, band interpolation and Boltzmann transport (17 atoms, 5 bands, 625 irreducible k-points): 11 s on 4 vCPUs (AMD EPYC).", "Together these used 40 vCPU-minutes."]}}